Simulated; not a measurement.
{"property": "energy of a planar fault in a random alloy", "host": "Ir", "host_structure": "fcc", "alloy": "Ir(1−x)Ru(x) at x = 0.333", "fault": "midpoint of the slip by 1/6[1 1 -2] on (1 1 1)", "series": ["The midpoint of the slip by 1/6[1 1 -2] on (1 1 1) in fcc Ir(1−x)Ru(x)"], "definition": "The energy is the excess over the same cell before it slips, for each unit of area. The midpoint lies at or near the top of the slip's barrier. It's the mean over six planes, each slipped in turn, with no atoms changing places, and so with no segregation. The alloy is taken as random, in the host's structure, and needn't be stable so.", "method": "r²SCAN, with plane waves and PAW, in a leaning periodic cell of 72 atoms with no vacuum, and one fault in its 13 Å. The cell is a special quasirandom one of our own making, with as many guests in each plane, annealed so that their pairs, and the changes in those on slipping, are near a random alloy's. Its volume and atoms were relaxed. After each slip the atoms and the cell's height relaxed again, with each atomic plane's centre held sideways. The plane waves faded out smoothly about a cutoff of 570 eV, with Gaussian smearing of 0.2 eV, and energies are taken to zero width. It was relaxed on 3×3×2 k-points, and its energy is on 6×6×4. The DFT code's search for lower electronic states ran on each final structure, on the coarser mesh, and included magnetic ones. PBEsol and RPBE repeated every slip as single points on r²SCAN's structures, at 360 and 360 eV. The structures were scaled by 0.996 for PBEsol and 1.011 for RPBE, which brings the pure host to that functional's own volume. There is no spin–orbit coupling, and no vibration or temperature. r²SCAN took 3 such cells, from different seeds, and the energy is their mean. The other methods took the first alone, and add r²SCAN's change from that to the mean. The details below are the first's.", "known_errors": "The energy of slip hasn't been checked against measurements. Denser k-meshes moved three metallic alloys' energies by about 2 mJ/m² or less, which is up to a third of a small one. Six pure metals in this short cell were within 3 mJ/m² of their own records, which is 16% for Ag. Dilute cells from different seeds can be alike, and then understate the error. ", "fault_energy_mJ_per_m2": {"r2SCAN": 738, "PBEsol": 752, "RPBE": 657}, "agreement": "The methods agree on the sign. They span 95, or 13% of their mean size.", "by_cell_r2SCAN_mJ_per_m2": [737, 740, 738], "by_slip_mJ_per_m2": {"r2SCAN": [736, 740, 743, 736, 736, 733], "PBEsol": [750, 754, 756, 750, 750, 747], "RPBE": [655, 659, 661, 655, 655, 652]}, "standard_deviation_of_single_slips_r2SCAN_mJ_per_m2": 3.4, "at_the_fault_r2SCAN": {"on_the_coarser_mesh_mJ_per_m2": 708, "expansion_along_the_normal_ang": 0.06, "bonds_across_a_plane": {"Ir–Ir": {"count": 10.7, "mean_ang": 2.682}, "Ir–Ru": {"count": 10.7, "mean_ang": 2.677}, "Ru–Ru": {"count": 2.7, "mean_ang": 2.682}}}, "before_the_slip_r2SCAN": {"a_ang": 3.824, "a_over_the_host's": 0.9945, "bonds_in_the_cell": {"Ir–Ir": {"count": 191.0, "mean_ang": 2.713}, "Ir–Ru": {"count": 194.0, "mean_ang": 2.699}, "Ru–Ru": {"count": 47.0, "mean_ang": 2.687}}, "mean_bader_charges_e": {"Ir": -0.13, "Ru": 0.27}, "cell_ang": [[8.112, -4.683, 0.0], [0.0, 9.367, 0.0], [0.0, 0.0, 13.247]], "atoms_ang": ["Ir 1.358 0.793 1.105", "Ru 2.704 3.144 1.106", "Ir 4.072 0.776 1.100", "Ir 5.396 3.127 1.126", "Ir 6.765 0.771 1.104", "Ir 0.001 7.798 1.122", "Ru 1.359 5.456 1.097", "Ir 2.722 -1.582 1.099", "Ru 4.050 5.468 1.104", "Ru 5.403 -1.578 1.084", "Ir 6.730 -3.890 1.106", "Ir -0.002 3.133 1.091", "Ir 2.706 1.571 3.312", "Ir 4.070 3.908 3.302", "Ru 5.424 1.563 3.322", "Ru 6.751 3.890 3.306", "Ru -0.013 6.246 3.314", "Ir 1.336 -0.790 3.316", "Ir 2.705 6.241 3.295", "Ir 4.082 -0.782 3.307", "Ru 5.413 -3.124 3.305", "Ir 6.753 -0.770 3.331", "Ir -0.022 1.558 3.327", "Ir 1.341 3.917 3.306", "Ir -0.001 0.019 5.512", "Ru 1.336 2.343 5.533", "Ir 2.704 0.004 5.532", "Ir 4.064 2.333 5.520", "Ru 5.426 -0.012 5.510", "Ir 6.750 2.323 5.508", "Ru -0.014 4.669 5.517", "Ir 1.337 7.011 5.513", "Ir 2.695 4.676 5.516", "Ir 4.086 -2.336 5.531", "Ir 5.415 4.696 5.524", "Ru 6.764 -2.320 5.520", "Ru 1.359 0.790 7.718", "Ir 2.711 3.122 7.720", "Ir 4.070 0.776 7.732", "Ru 5.400 3.129 7.742", "Ir 6.746 0.775 7.728", "Ir -0.005 7.811 7.733", "Ir 1.348 5.461 7.723", "Ir 2.723 -1.560 7.741", "Ru 4.069 5.471 7.736", "Ru 5.401 -1.574 7.727", "Ir 6.746 -3.894 7.722", "Ir -0.006 3.112 7.706", "Ir 2.716 1.552 9.930", "Ir 4.077 3.909 9.922", "Ru 5.419 1.554 9.932", "Ir 6.751 3.885 9.926", "Ru -0.013 6.235 9.949", "Ir 1.357 -0.784 9.928", "Ir 2.722 6.256 9.931", "Ru 4.080 -0.789 9.943", "Ru 5.396 -3.101 9.938", "Ir 6.734 -0.776 9.952", "Ir -0.016 1.559 9.929", "Ir 1.339 3.918 9.942", "Ir -0.003 0.013 12.138", "Ir 1.341 2.359 12.150", "Ir 2.726 -0.017 12.132", "Ir 4.064 2.332 12.147", "Ru 5.413 -0.025 12.129", "Ir 6.760 2.314 12.130", "Ru -0.009 4.683 12.139", "Ir 1.351 7.004 12.149", "Ir 2.699 4.690 12.163", "Ru 4.087 -2.331 12.141", "Ir 5.404 4.713 12.143", "Ru 6.731 -2.316 12.148"]}, "run_times": ["r²SCAN relaxation of the perfect crystal, in the DFT code (1 atoms): 14 s on 8 vCPUs (AMD EPYC).", "r²SCAN relaxation and single point of the perfect alloy, in the DFT code, 3 runs (72 atoms): 1,030 to 1,153 s each on 16 vCPUs (AMD EPYC).", "r²SCAN relaxation and single point of the alloy, slipped on one plane, in the DFT code, 18 runs (72 atoms): 843 to 1,217 s each on 16 vCPUs (AMD EPYC).", "PBEsol search for the perfect crystal's volume, in the DFT code (1 atoms): 5 s on 8 vCPUs (AMD EPYC).", "PBEsol single points on r²SCAN's structures, in the DFT code, 7 runs (72 atoms): 202 to 323 s each on 16 vCPUs (AMD EPYC).", "RPBE search for the perfect crystal's volume, in the DFT code (1 atoms): 4 s on 8 vCPUs (AMD EPYC).", "RPBE single points on r²SCAN's structures, in the DFT code, 7 runs (72 atoms): 222 to 349 s each on 16 vCPUs (AMD EPYC)."]}